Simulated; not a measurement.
{"material": "P6₃/mmc Pt₂Si₃(0001) on R-3m RbDyS₂(0001)", "family": "metals on semiconductors and insulators", "design": {"substrate": "RbDyS2", "film": "Pt2Si3", "fit": 1}, "method": "One abrupt interface between two stoichiometric slabs in vacuum, at 0 K, with the film strained to the substrate. Indices are on the axes of each space group's standard setting. Each crystal was relaxed beforehand in r²SCAN+rVV10 in VASP. The learned potential PET-MAD ranked its faces and endings, and with D3 chose the arrangement, and but for magnetic metals and some other magnets set the film's thinning and inner displacements and each slab's far face, which DFT holds as they are. r²SCAN+rVV10 in our DFT code (PAW, 480 eV, dipole correction) relaxed up to 6 Å on each side of the interface, and the same atoms of each slab alone, for up to three pairs of endings. The values are those of the pair with the highest work of separation less the cost of its two cuts, which is the potential's less what the bare slabs gain in DFT. Band edges are those of the unstrained bulk crystals in HSE06, plus any spin–orbit shift from r²SCAN in VASP, lined up by the atoms' potentials in each slab's middle, and followed to the interface along any field there.", "check_against_measurements": {"summary": "The barriers were compared with published measurements on 249 pairs, whatever face was measured and with a pair's two barriers related by its measured gap, and were 0.45 eV off for electrons and 0.53 for holes (root mean square), with the largest misses on wide gaps. Their differences between two substrates under one metal beat predicting none, though for electrons only narrowly without the gaps of over 5 eV, but those between two metals on one substrate didn't: they were 0.44 eV off against 0.38, though 70% of those measured at 0.2 eV or more had the right sign. The works were compared with those of 62 pairs, mostly from liquid drops on ceramics or glass and then raised by 28% (the median by which the solid metals' calculated surface energies exceed their liquids' measured surface tensions), and were 0.76 J/m² too high on average, most of all on nitrides, SiC and diamond, and their differences were worse than predicting none (1.04 against 0.54 J/m²). The dipole is unchecked. Where two metals' barriers were calculated to differ by 0.65 eV or more, the measured difference was typically a third of that, so a ranking of metals is the calculation's, and may not hold in real contacts. The 25 electron barriers that were calculated at 0.6 eV or less, with 1.5 eV or more for holes, were 0.5 eV too low on average. About a fifth of the library was added after this comparison: most of its magnets, ordered alloys and semimetals, every crystal of over 24 atoms, and those with Pr, Nd or a noble gas. Eleven electron barriers with those metals, seven of them Cr's, were then 0.77 eV off, or 0.43 without Cr on BN, which was 2.2 eV too low. Three more were stopped unfinished.", "properties": {"electron barrier": {"bar": "missed, with an error in a change of substrate of 0.63 eV, against a bar of 0.40 and 1.31 for predicting no change", "least_change_taken_as_resolved": "0.65 eV"}, "hole barrier": {"bar": "missed, with an error in a change of substrate of 0.80 eV, against a bar of 0.40 and 1.71 for predicting no change", "least_change_taken_as_resolved": "0.8 eV"}}, "failed": {"a barrier's change between two metals on one substrate": "an error of 0.44 eV, against a bar of 0.40 and 0.38 for predicting no change", "work of separation": "an error in a change of 1.04 J/m², against a bar of 0.45 and 0.54 for predicting no change"}}, "known_limit": "Against measurements of liquid metals on crystals with a gap, this method's works of separation did worse than predicting no change. They are those of ideal, clean faces, and can be many times the measured ones, above all on diamond, SiC and nitrides. Where our DFT code holds a lanthanide's 4f shell in the core, it uses pslibrary's PAW files with an added f projector. That projector was set by agreement with VASP, so a repeat in VASP isn't wholly independent.", "warnings": ["The 4f electrons of Dy are held in the core, as for a trivalent atom, by pslibrary's PAW files with an added f projector that was set by agreement with VASP.", "Nothing tests how far the two crystals would react in time, or whether this interface could be grown. Other faces, endings or oxygen contents can give very different values."], "caution": "Some of these results are doubtful; see the notes after them.", "substrate": {"formula": "RbDyS2", "space_group": "R-3m", "lattice_lengths_A": [4.041, 4.041, 22.827], "face": "(0001)", "cells_in_the_ending": 2, "outer_planes_before_relaxing": "Rb, S₂ at 2.3 Å", "on_the_relaxed_bare_face": "each element's outermost atom lies at a depth of 0.0 Å for Rb, 2.0 Å for S and 3.5 Å for Dy", "hse06_gap_eV": 3.14, "r2scan_rvv10_gap_without_spin_orbit_coupling_eV": 2.6, "spin_orbit_coupling_included": true, "bare_ionisation_energy_eV": 2.13, "bare_electron_affinity_eV": -1.01}, "film": {"formula": "Pt2Si3", "space_group": "P6_3/mmc", "lattice_lengths_A": [3.903, 3.903, 12.003], "face": "(0001)", "cells_in_the_ending": 1, "outer_planes_before_relaxing": "Pt, Si at 0.9 Å, Si at 2.4 Å", "on_the_relaxed_bare_face": "each element's outermost atom lies at a depth of 0.0 Å for Pt and 0.6 Å for Si", "note": "The lattice lengths are the unstrained crystal's, and the bare levels the strained film's.", "bare_work_function_eV": 4.47}, "fit": "2 cells of Pt₂Si₃(0001) on 2 of RbDyS₂(0001), with [11-20] along [11-20], in 28.3 Å² and 44 atoms; the film is strained by +3.5% and +3.5% in the plane and −2.2% along its normal", "values": {"electron_barrier_eV": 2.86, "hole_barrier_eV": 0.28, "work_of_separation_J_per_m2": 0.37, "shortest_distance_across_A": 3.6, "interface_dipole_eV": 2.62}, "standard_errors": {"work_of_separation_J_per_m2": 0.01, "electron_barrier_eV": 0.2, "hole_barrier_eV": 0.2, "interface_dipole_eV": 0.25, "shortest_distance_across_A": 0.05}, "definitions": {"electron_barrier_eV": "The substrate's conduction edge less the Fermi level.", "hole_barrier_eV": "The Fermi level less the substrate's valence edge.", "work_of_separation_J_per_m2": "The energy to part the interface into two relaxed slabs, with the film still strained.", "shortest_distance_across_A": "The shortest distance between an atom of the substrate and one of the film.", "interface_dipole_eV": "How far joining raises the film's levels against the substrate's, from where a common vacuum level puts them.", "standard_errors": "Rough allowances for tied endings, a field in a slab, charge in r²SCAN's bands or a semimetal's gap on the k-mesh. They aren't statistical, and leave out the method's own error."}, "search": ["the learned potential PET-MAD, with D3's dispersion, relaxed 48 placings of 3 pairs of endings, and has a work of separation of 0.45 J/m² for this one", "RbDyS₂(0001) is made neutral by a partly filled outer plane, and ends, before relaxing and in 2 cells of its face, in Rb, S₂ at 2.3 Å", "Pt₂Si₃ ends, before relaxing and in one cell of its face, in Pt, Si at 0.9 Å, Si at 2.4 Å", "the potential has no spin, and was given Y in place of Dy"], "other_endings": ["in the same DFT with Pt₂Si₃ ending in Si, Pt at 0.9 Å, Si at 2.2 Å, which ranks 0.01 J/m² behind: electron barrier 2.88 eV, hole barrier 0.26 eV, dipole +2.90 eV and work of separation 0.39 J/m², with a bare work function of 4.77 eV for Pt₂Si₃ and Si–Rb nearest across (its joined cell's furthest atom, of Si, moved 0.75 Å; less sure, for charge in r²SCAN's own bands)", "in the same DFT with Pt₂Si₃ ending in Si, Pt at 1.4 Å, Si at 2.2 Å, which ranks 0.09 J/m² behind: electron barrier 2.88 eV, hole barrier 0.26 eV, dipole +2.69 eV and work of separation 0.35 J/m², with a bare work function of 4.56 eV for Pt₂Si₃ and Si–Rb nearest across (its joined cell's furthest atom, of Si, moved 0.65 Å; less sure, for charge in r²SCAN's own bands)", "another pair of endings ties with the first, in this ranking or in the potential's alone, so its values could have come first"], "bonding": "shortest distance across 3.60 Å (Pt–Rb, the film's atom first); contacts within 1.17 times their covalent radii and 0.7 Å of both atoms' shortest: Pt–Rb 10.6 per nm² at 3.60–3.70 Å", "structure": {"cell_A": [[-2.021, 3.5, 0.0], [-6.062, -3.5, 0.0], [0.0, 0.0, 48.0]], "symbols": "Rb S S Dy Dy S S Rb Rb S S Dy Dy S S Rb Rb S S Dy Dy S S Rb Si Pt Si Si Pt Si Pt Si Si Pt Si Pt Si Si Pt Si Pt Si Si Pt", "substrate_atoms": 24, "positions_from_the_learned_potential_A": [[-4.07, -0.02, 6.67], [-6.06, -1.16, 8.74], [-2.03, -1.17, 8.72], [-2.01, 1.17, 10.18], [-4.06, -2.34, 10.22], [-4.03, 0.01, 11.69], [-0.02, -0.01, 11.68], [-4.04, 2.33, 14.0], [-6.06, -1.17, 14.0], [-6.06, 1.17, 16.33], [-2.02, 1.17, 16.33], [-2.02, 3.5, 17.8], [-4.04, -0.0, 17.8], [-4.04, 2.33, 19.27], [-6.06, -1.17, 19.27], [-2.02, 1.17, 21.6], [-6.06, 1.17, 21.6], [-4.06, 0.0, 23.84], [-6.06, -3.48, 23.84], [-6.09, -1.17, 25.4], [-2.01, -1.15, 25.35], [-2.03, 1.17, 26.79], [-4.04, -2.32, 26.81], [-4.04, 0.02, 28.95], [-2.01, 2.92, 41.33], [-6.05, 0.58, 40.63], [-6.06, -1.75, 39.79], [-6.06, 0.59, 38.13], [-6.06, -1.75, 37.4], [-2.02, 3.05, 36.23], [-6.06, -1.01, 34.74], [-4.03, -2.21, 34.12], [-6.07, -1.05, 32.31], [-4.06, -2.22, 31.78], [-4.03, -0.58, 41.33], [-2.01, 0.58, 40.63], [-4.03, 1.75, 39.79], [-2.02, 0.59, 38.13], [-4.04, 1.75, 37.4], [-4.04, -0.46, 36.23], [-2.01, -1.01, 34.74], [-2.02, 1.29, 34.1], [-2.03, -1.05, 32.31], [-2.02, 1.29, 31.78]], "relaxed_positions_A": [[-4.07, -0.02, 6.67], [-6.06, -1.16, 8.74], [-2.03, -1.17, 8.72], [-2.01, 1.17, 10.18], [-4.06, -2.34, 10.22], [-4.03, 0.01, 11.69], [-0.02, -0.01, 11.68], [-4.04, 2.33, 14.0], [-6.06, -1.17, 14.0], [-6.06, 1.17, 16.33], [-2.02, 1.17, 16.33], [-2.02, 3.5, 17.8], [-4.04, 0.0, 17.8], [-4.04, 2.33, 19.27], [-6.06, -1.17, 19.27], [-2.02, 1.17, 21.6], [-6.06, 1.17, 21.6], [-4.06, 0.0, 23.92], [-6.06, -3.48, 23.92], [-6.09, -1.17, 25.42], [-2.01, -1.15, 25.39], [-2.03, 1.17, 26.84], [-4.04, -2.32, 26.85], [-4.05, 0.03, 28.96], [-1.98, 2.84, 41.33], [-6.02, 0.51, 40.63], [-6.02, -1.82, 39.79], [-6.03, 0.51, 38.13], [-6.03, -1.82, 37.4], [-2.01, 3.0, 36.21], [-6.06, -1.03, 34.75], [-4.03, -2.24, 34.13], [-6.06, -1.03, 32.33], [-4.05, -2.2, 31.79], [-4.0, -0.66, 41.33], [-1.98, 0.51, 40.63], [-4.0, 1.68, 39.79], [-1.99, 0.51, 38.13], [-4.01, 1.68, 37.4], [-4.03, -0.5, 36.22], [-2.02, -1.02, 34.74], [-2.02, 1.27, 34.09], [-2.03, -1.01, 32.32], [-2.02, 1.33, 31.76]], "largest_force_eV_per_A": 0.033}, "notes_on_the_results": {"warnings": ["RbDyS₂'s bare levels, and so the dipole, are those of its partly filled plane, and may be far from a real surface's. So may the line-up, where the crystals hardly bond.", "The Fermi level has reached r²SCAN's own valence band, whose carriers hold it back, so the barriers are less sure. The edges are read just behind the relaxed atoms.", "In the joined cell, through much of the slab of Pt₂Si₃, some distances between neighbours have changed by about 0.6 Å beyond any strain, so it may no longer have the structure that is named."]}, "run_times": ["structure search with the learned potential PET-MAD and D3 (44 atoms): 160 s on 16 vCPUs (AMD EPYC).", "r²SCAN+rVV10 potentials and edges of a bulk crystal in our DFT code (4 atoms): 4 s on 16 vCPUs (AMD EPYC).", "HSE06 band edges of a bulk crystal in our DFT code (4 atoms): 16 s on 16 vCPUs (AMD EPYC).", "r²SCAN+rVV10 relaxation of a slab in our DFT code, 7 runs (20 to 44 atoms): 19 to 118 s each on 16 vCPUs (AMD EPYC).", "r²SCAN+rVV10 single point of a slab in our DFT code, 7 runs (20 to 44 atoms): 18 to 160 s each on 16 vCPUs (AMD EPYC)."]}